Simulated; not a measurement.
{"series": "Adsorption of the radicals CH3, NH2, OH and F on a free monolayer of MoS₂", "what_changes": "the element", "about": "These values are gathered from the members' own records, and the series may have further members that aren't given here. A pair of members is compared in the methods that have both. The methods disagree on it if two put it in opposite orders, each by more than any stated margin, and it's otherwise too close to tell if one is within that margin. Signs are counted likewise. A percentage is null where the mean size is within the margin. Agreement between methods doesn't show that they're right.", "quantities": [{"quantity": "adsorption energy, in eV", "methods_and_checks": ["Plane-wave PAW DFT, with one adsorbate in a periodic slab's cell. A learned potential proposed the poses, r²SCAN+rVV10 relaxed the best, and the other functionals took its lowest structure, which they relaxed again on metals and left as it was elsewhere, so another form may be lower in them. Each value is for the lowest structure found in which the adsorbate stays whole, counted from the clean slab and the free adsorbate, and is negative for binding. A member that reacted in every start, or in effect in its lowest structure, is missing. Reactions weren't searched for and no barrier was calculated, so a member with no remark on a lower product may be only metastable too. Members can also differ in their cell, as each one's coverage shows, and unlike surfaces in their slab's thickness and in how fully they're ended."], "members": [{"member": "CH3", "note": "0.7 per nm²; C bonded to the surface's S at 1.79 Å; its class is unchecked against measurements; its own record has a doubt", "r²SCAN+rVV10": -0.23, "rev-vdW-DF2": -0.33, "RPBE-D3": -0.22, "HSE06-D3": -0.57}, {"member": "NH2", "note": "0.7 per nm²; no bond to the surface; its class is unchecked against measurements", "r²SCAN+rVV10": -0.18, "rev-vdW-DF2": -0.23, "RPBE-D3": -0.19, "HSE06-D3": -0.2, "ωB97M-V": -0.17}, {"member": "OH", "note": "0.7 per nm²; O bonded to the surface's S at 1.83 Å; its class is unchecked against measurements", "r²SCAN+rVV10": -0.51, "rev-vdW-DF2": -0.76, "RPBE-D3": -0.53, "HSE06-D3": -0.38, "ωB97M-V": -0.21}, {"member": "F", "note": "0.7 per nm²; F bonded to the surface's S at 1.82 Å; its class is unchecked against measurements", "r²SCAN+rVV10": -1.39, "rev-vdW-DF2": -1.72, "RPBE-D3": -1.44, "HSE06-D3": -1.13, "ωB97M-V": -1.0}], "agreement": {"margin": 0.05, "all methods": {"on_each_member's_sign": {"agree": 4, "disagree": 0}, "on_each_pair's_order": {"agree": 3, "disagree": 1, "too_close_to_tell": 2}}, "rev-vdW-DF2 against r²SCAN+rVV10": {"on_each_member's_sign": {"agree": 4, "disagree": 0}, "on_each_pair's_order": {"agree": 5, "disagree": 0, "too_close_to_tell": 1}, "mean_difference": -0.183, "mean_absolute_difference_as_percent_of_the_mean_size": 31.6, "mean_absolute_difference_in_changes_between_members_as_percent_of_their_mean_size": 25.3}, "RPBE-D3 against r²SCAN+rVV10": {"on_each_member's_sign": {"agree": 4, "disagree": 0}, "on_each_pair's_order": {"agree": 5, "disagree": 0, "too_close_to_tell": 1}, "mean_difference": -0.0175, "mean_absolute_difference_as_percent_of_the_mean_size": 3.9, "mean_absolute_difference_in_changes_between_members_as_percent_of_their_mean_size": 4.9}, "HSE06-D3 against r²SCAN+rVV10": {"on_each_member's_sign": {"agree": 4, "disagree": 0}, "on_each_pair's_order": {"agree": 4, "disagree": 1, "too_close_to_tell": 1}, "mean_difference": 0.0075, "mean_absolute_difference_as_percent_of_the_mean_size": 32.5, "mean_absolute_difference_in_changes_between_members_as_percent_of_their_mean_size": 49.9}, "ωB97M-V against r²SCAN+rVV10": {"on_each_member's_sign": {"agree": 3, "disagree": 0}, "on_each_pair's_order": {"agree": 2, "disagree": 0, "too_close_to_tell": 1}, "mean_difference": 0.233, "mean_absolute_difference_as_percent_of_the_mean_size": 33.7, "mean_absolute_difference_in_changes_between_members_as_percent_of_their_mean_size": 31.4}}}]}